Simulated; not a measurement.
{"title": "Ordered monolayers of R–PO(OH)₂ (R = octyl) on bare Ir(111)", "method": "Plane-wave PAW DFT in VASP 6.6.1, at 0 K with no vibrations. rev-vdW-DF2 relaxed the structures, and r²SCAN+rVV10, optB88-vdW and BEEF-vdW are single points on those. The three vdW-DFs use VASP's recommended PAW datasets at 500 eV, and r²SCAN+rVV10 harder ones at 600 eV. The single points have real-space projectors, a dipole correction and on a metal a finer mesh of k-points than the relaxations. Smearing is Gaussian, of 0.15 eV on a metal and otherwise 0.03, and energies are extrapolated to none. At each density, rigid molecules with extended chains were packed from random starts, the learned potential PET-MAD-S with D3 relaxed and varied the best of those, and DFT relaxed the lowest few. The free molecule is the lowest of up to four conformers, with its chain extended. A second search on the potential began from the lowest arrangements of the heads and their protons that it had found with ethyl tails.", "known_errors": "This kind of calculation missed our marks against measured monolayers, each of which was compared at its measured density, or else at the one with the lowest energy per molecule. For 33 layers the change of work function was off by 0.5 to 0.6 eV (69 to 87%, by the functional), mostly too negative, which is about as poor as guessing one value. Only 8 of those were measured from a clean face, and there rev-vdW-DF2 was off by 0.4 eV (56%). The tilts of 22 were off by 23° (109%), mostly too large. The thicknesses of 13 were off by 18%, and the densities of 18 by 19%, both mostly too small. The energies are unchecked. A second, harder search of 55 random layers found a packing over 0.1 eV lower for 3 of them, by up to 0.3 eV (16%). It moved their changes of work function, which depend strongly on the packing, by about 0.14 eV (12%) on average, and by up to 1.6 eV. Finer k-points moved 16 layers' energies by at most 0.02 eV (0.3% on average). The layer is a perfect crystal with at most three molecules in its cell, on a flat face. So small a cell can space the heads unevenly, which overstates a layer's crowding. A real layer has disordered chains, domains and pinholes, and may rebuild the face, as thiolates do on Cu, Ag and Au by binding adatoms. The search started from the stated form of the head, with acidic protons free to move, so another form may be lower. No barrier to forming the layer, or to its falling apart, was calculated. The energies leave out the entropy that a gas loses on binding, and any solvent, so they don't by themselves say which density forms. ", "face": {"name": "bare Ir(111)", "made": "The slab was cut from the bulk crystal, with 4 atomic layers. The lowest 2 are held at the bulk's places. It keeps the lattice constants of r²SCAN+rVV10, and was relaxed again in each layer's own cell."}, "molecule": {"formula": "C₈H₁₉O₃P", "smiles": "OP(=O)(O)CCCCCCCC", "R": "octyl"}, "equation": "R–PO(OH)₂ → RPO₃H* + ½ H₂", "notation": "* marks what is on the face, and a negative energy is downhill from the clean face and the gas. A tilt is from the face's normal, and the thickness runs from the clean face's highest atom to each molecule's highest, both other than H, and is averaged over the cell's molecules. The change of work function is that of the vacuum level over the face, against that under the slab.", "layers": [{"molecules_per_nm²": 5.24, "area_per_molecule_Å²": 19.1, "molecules_in_the_cell": 1, "k_points": "10×10", "energy_of_the_equation_per_molecule_eV": {"rev-vdW-DF2": -1.8, "r²SCAN+rVV10": -2.06, "optB88-vdW": -2.15}, "energy_per_area_in_rev-vdW-DF2_eV_per_nm²": -9.4, "change_of_work_function_eV": {"rev-vdW-DF2": -2.76, "r²SCAN+rVV10": -2.72, "optB88-vdW": -2.7, "BEEF-vdW": -2.56}, "work_function_of_the_clean_slab_eV": {"rev-vdW-DF2": 5.79, "r²SCAN+rVV10": 5.64, "optB88-vdW": 5.77, "BEEF-vdW": 5.72}, "tilt_of_each_tail_degrees": [20], "thickness_Å": 12.8, "gauche_bonds_within_the_cell's_tails": 0, "each_molecule's_bonds_to_the_face_Å": ["O–Ir 2.16, O–Ir 2.16"], "packings_relaxed_with_the_potential": 216, "DFT's_other_packings_above_it_eV_per_molecule": [0.0, 0.1]}, {"molecules_per_nm²": 4.49, "area_per_molecule_Å²": 22.3, "molecules_in_the_cell": 2, "k_points": "5×9", "energy_of_the_equation_per_molecule_eV": {"rev-vdW-DF2": -1.85, "r²SCAN+rVV10": -2.08, "optB88-vdW": -2.19}, "energy_per_area_in_rev-vdW-DF2_eV_per_nm²": -8.3, "change_of_work_function_eV": {"rev-vdW-DF2": -2.43, "r²SCAN+rVV10": -2.39, "optB88-vdW": -2.37, "BEEF-vdW": -2.24}, "work_function_of_the_clean_slab_eV": {"rev-vdW-DF2": 5.78, "r²SCAN+rVV10": 5.64, "optB88-vdW": 5.77, "BEEF-vdW": 5.72}, "tilt_of_each_tail_degrees": [32, 34], "thickness_Å": 11.9, "gauche_bonds_within_the_cell's_tails": 0, "each_molecule's_bonds_to_the_face_Å": ["O–Ir 2.13, O–Ir 2.17", "O–Ir 2.15, O–Ir 2.19"], "packings_relaxed_with_the_potential": 236, "DFT's_other_packings_above_it_eV_per_molecule": [0.07, 0.12]}, {"molecules_per_nm²": 3.93, "area_per_molecule_Å²": 25.5, "molecules_in_the_cell": 1, "k_points": "8×9", "energy_of_the_equation_per_molecule_eV": {"rev-vdW-DF2": -1.91, "r²SCAN+rVV10": -2.16, "optB88-vdW": -2.26}, "energy_per_area_in_rev-vdW-DF2_eV_per_nm²": -7.5, "change_of_work_function_eV": {"rev-vdW-DF2": -2.08, "r²SCAN+rVV10": -2.05, "optB88-vdW": -2.03, "BEEF-vdW": -1.92}, "work_function_of_the_clean_slab_eV": {"rev-vdW-DF2": 5.78, "r²SCAN+rVV10": 5.63, "optB88-vdW": 5.77, "BEEF-vdW": 5.71}, "tilt_of_each_tail_degrees": [50], "thickness_Å": 9.8, "gauche_bonds_within_the_cell's_tails": 0, "each_molecule's_bonds_to_the_face_Å": ["O–Ir 2.14, O–Ir 2.18"], "packings_relaxed_with_the_potential": 236, "DFT's_other_packings_above_it_eV_per_molecule": [0.06, 0.13, 0.15]}], "between_the_densities": {"molecules_per_nm²_with_the_lowest_energy_per_molecule": {"rev-vdW-DF2": 3.93, "r²SCAN+rVV10": 3.93, "optB88-vdW": 3.93, "BEEF-vdW": 4.49}, "one_density_is_within_0.05_eV_of_the_lowest_in_every_method": false, "energy_of_each_added_molecule_eV": {"from 3.93 to 4.49 per nm²": {"rev-vdW-DF2": -1.4, "r²SCAN+rVV10": -1.5, "optB88-vdW": -1.6, "BEEF-vdW": -1.7}, "from 4.49 to 5.24 per nm²": {"rev-vdW-DF2": -1.6, "r²SCAN+rVV10": -1.9, "optB88-vdW": -2.0, "BEEF-vdW": 0.0}}, "note": "An added molecule's energy is a small difference between two layers, which magnifies their errors several times."}, "structure_of_one_layer": {"molecules_per_nm²": 4.49, "cell_Å": [[-9.488, -2.348, 0.0], [0.0, -4.695, 0.0], [0.0, 0.0, 42.0]], "atoms_Å": ["Ir -2.71 -3.13 1.00 held", "Ir -1.36 -3.91 3.21 held", "Ir 0.01 -4.69 5.45", "Ir -8.14 -3.13 7.66", "Ir 0.00 -3.13 1.00 held", "Ir -8.13 -6.26 3.21 held", "Ir -6.78 -2.35 5.45", "Ir -5.43 -3.12 7.68", "Ir -1.36 -0.78 1.00 held", "Ir 0.00 -1.57 3.21 held", "Ir -8.13 -4.70 5.43", "Ir -6.78 -5.47 7.59", "Ir -6.78 -5.48 1.00 held", "Ir -5.42 -1.57 3.21 held", "Ir -4.08 -2.35 5.43", "Ir -2.70 -3.13 7.58", "Ir -8.13 -3.13 1.00 held", "Ir -6.78 -3.91 3.21 held", "Ir -5.41 -4.69 5.46", "Ir -4.05 -5.47 7.66", "Ir -5.42 -3.13 1.00 held", "Ir -4.07 -3.91 3.21 held", "Ir -2.72 -4.70 5.41", "Ir -1.38 -0.78 7.57", "Ir -4.07 -5.48 1.00 held", "Ir -2.71 -1.57 3.21 held", "Ir -1.35 -2.35 5.40", "Ir -0.04 -3.13 7.64", "O -8.21 -3.21 9.82", "P -8.62 -4.55 10.47", "O -9.73 -5.32 9.75", "O -7.34 -5.50 10.61", "C -9.18 -4.16 12.14", "C -8.10 -3.50 13.00", "C -8.62 -3.10 14.39", "C -7.56 -2.37 15.21", "C -8.04 -1.94 16.59", "C -6.97 -1.20 17.40", "C -7.45 -0.76 18.78", "C -6.38 0.00 19.57", "H -7.55 -6.45 10.34", "H -9.55 -5.10 12.59", "H -10.05 -3.49 12.01", "H -7.72 -2.60 12.49", "H -7.24 -4.19 13.11", "H -8.97 -4.00 14.93", "H -9.50 -2.44 14.27", "H -7.21 -1.48 14.65", "H -6.66 -3.02 15.32", "H -8.93 -1.30 16.49", "H -8.37 -2.83 17.16", "H -6.08 -1.84 17.50", "H -6.64 -0.31 16.83", "H -7.78 -1.65 19.36", "H -8.35 -0.12 18.67", "H -6.76 0.33 20.55", "H -6.04 0.89 19.02", "H -5.50 -0.63 19.75", "O -5.46 -2.95 9.82", "P -4.29 -2.23 10.51", "O -3.04 -3.21 10.58", "O -3.87 -0.90 9.84", "C -4.73 -1.83 12.21", "C -3.61 -1.15 13.01", "C -4.09 -0.68 14.38", "C -3.03 0.12 15.15", "C -3.53 0.61 16.51", "C -2.48 1.42 17.28", "C -2.98 1.92 18.64", "C -1.94 2.73 19.41", "H -3.29 0.53 10.33", "H -5.04 -2.78 12.70", "H -5.62 -1.18 12.14", "H -3.23 -0.27 12.44", "H -2.75 -1.84 13.12", "H -4.42 -1.55 14.98", "H -4.99 -0.04 14.25", "H -2.71 0.98 14.54", "H -2.13 -0.51 15.30", "H -4.43 1.23 16.37", "H -3.84 -0.25 17.13", "H -1.58 0.81 17.43", "H -2.16 2.29 16.67", "H -3.31 1.06 19.25", "H -3.89 2.54 18.48", "H -2.33 3.12 20.36", "H -1.58 3.59 18.81", "H -1.06 2.10 19.64"]}, "run_times": ["rev-vdW-DF2 relaxation of a molecule in VASP, with the learned potential PET-MAD-S choosing the steps, 4 runs (31 atoms): 406 to 775 s each on 32 vCPUs (AMD EPYC).", "single points of a molecule in VASP, in rev-vdW-DF2, optB88-vdW, BEEF-vdW (31 atoms): 419 s on 32 vCPUs (AMD EPYC).", "single points of a molecule in VASP, in r²SCAN+rVV10 (31 atoms): 472 s on 32 vCPUs (AMD EPYC).", "rev-vdW-DF2 relaxation of a molecule in VASP, with the learned potential PET-MAD-S choosing the steps (2 atoms): 160 s on 8 vCPUs (AMD EPYC).", "single points of a molecule in VASP, in rev-vdW-DF2, optB88-vdW, BEEF-vdW (2 atoms): 206 s on 8 vCPUs (AMD EPYC).", "single points of a molecule in VASP, in r²SCAN+rVV10 (2 atoms): 183 s on 8 vCPUs (AMD EPYC).", "search over packings with the learned potential PET-MAD-S and D3, 12 runs (24 to 46 atoms): 130 to 369 s each on 16 vCPUs (AMD EPYC, Intel Xeon).", "rev-vdW-DF2 relaxation in VASP, with the learned potential PET-MAD-S choosing the steps, 14 runs (12 to 46 atoms): 465 to 3,031 s each on 16 vCPUs (AMD EPYC).", "single points in VASP, in rev-vdW-DF2, optB88-vdW, BEEF-vdW, 7 runs (12 to 46 atoms): 1,481 to 3,554 s each on 16 vCPUs (AMD EPYC).", "single points in VASP, in r²SCAN+rVV10, 6 runs (12 to 88 atoms): 1,293 to 8,223 s each on 32 vCPUs (AMD EPYC, Intel Xeon).", "single points in VASP, in rev-vdW-DF2, with spin, 2 runs (42 to 46 atoms): 807 to 1,126 s each on 16 vCPUs (AMD EPYC, Intel Xeon).", "search over packings with the learned potential PET-MAD-S and D3, 6 runs (52 to 88 atoms): 303 to 579 s each on 32 vCPUs (AMD EPYC, Intel Xeon).", "rev-vdW-DF2 relaxation in VASP, with the learned potential PET-MAD-S choosing the steps, 3 runs (88 atoms): 2,692 to 3,529 s each on 32 vCPUs (AMD EPYC, Intel Xeon).", "single points in VASP, in rev-vdW-DF2, optB88-vdW, BEEF-vdW (88 atoms): 3,571 s on 32 vCPUs (AMD EPYC).", "single points in VASP, in rev-vdW-DF2, with spin (88 atoms): 1,460 s on 32 vCPUs (AMD EPYC)."]}